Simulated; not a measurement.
{"material": "R-3m Bi₂Te₂S(0001) on R-3m Ge₄As₂Te₇(0001)", "family": "junctions of semiconductors and insulators", "design": {"substrate": "Ge4As2Te7", "film": "Bi2Te2S", "fit": 1}, "method": "One abrupt interface between two stoichiometric slabs in vacuum, at 0 K, with the film strained to the substrate. Indices are on the axes of each space group's standard setting. Each crystal was relaxed beforehand in r²SCAN+rVV10 in VASP. The learned potential PET-MAD ranked its faces and endings, and with D3 chose the arrangement, and but for magnetic metals and some other magnets set the film's thinning and inner displacements and each slab's far face, which DFT holds as they are. r²SCAN+rVV10 in our DFT code (PAW, 480 eV, dipole correction) relaxed up to 6 Å on each side of the interface, and the same atoms of each slab alone, for up to three pairs of endings. The values are those of the pair with the highest work of separation less the cost of its two cuts, which is the potential's less what the bare slabs gain in DFT. Band edges are those of the unstrained bulk crystals in HSE06, plus any spin–orbit shift, lined up by the atoms' potentials in each slab's middle, and followed to the interface along any field there. The spin–orbit shifts of Ge₄As₂Te₇ and Bi₂Te₂S are HSE06's own, on that build. They're how far the whole zone's edges move, against the mean potential, when the coupling is turned on.", "check_against_measurements": {"summary": "The valence offsets were compared with published measurements on 103 pairs, whatever face was measured, and the conduction offsets on 40, many of them derived from measured gaps. They were 0.91 and 0.93 eV off (root mean square). Half of the valence offsets were within 0.38 eV, but 19 missed by over 1 eV, and the worst by 3.9 eV. Sorted afterwards, those with a face that is said to be made neutral by a partly filled plane, or with a warning of a field, did no better than predicting no change, and those with a gap of over 6 eV were about 1.2 eV off. The work and the dipole are unchecked. About a fifth of the library was added after this comparison: most of its magnets, ordered alloys and semimetals, every crystal of over 24 atoms, and those with Pr, Nd or a noble gas.", "properties": {"valence offset": {"bar": "missed, with a mean error in a change of 0.92 eV, against a bar of 0.35 and 1.76 for predicting no change", "least_change_taken_as_resolved": "0.95 eV"}, "conduction offset": {"bar": "missed, with a mean error in a change of 0.70 eV, against a bar of 0.35 and 1.42 for predicting no change", "least_change_taken_as_resolved": "0.95 eV"}}}, "known_limit": "Our DFT code often warns that a k-mesh, which is shifted off Γ, lacks the crystal's symmetry. For 107 bulk crystals with that warning, the HSE06 gaps were within 0.1 eV of VASP's. Its effect on the slabs is untested.", "warnings": ["Nothing tests how far the two crystals would react in time, or whether this interface could be grown. Other faces, endings or oxygen contents can give very different values."], "caution": "Some of these results are doubtful; see the notes after them.", "substrate": {"formula": "Ge4As2Te7", "space_group": "R-3m", "lattice_lengths_A": [4.142, 4.142, 70.963], "face": "(0001)", "cells_in_the_ending": 1, "outer_planes_before_relaxing": "Te, As at 1.5 Å", "on_the_relaxed_bare_face": "each element's outermost atom lies at a depth of 0.0 Å for Te, 1.5 Å for As and 5.1 Å for Ge", "hse06_gap_eV": 0.12, "r2scan_rvv10_gap_without_spin_orbit_coupling_eV": 0.11, "spin_orbit_coupling_included": true, "bare_ionisation_energy_eV": 4.48, "bare_electron_affinity_eV": 4.36}, "film": {"formula": "Bi2Te2S", "space_group": "R-3m", "lattice_lengths_A": [4.259, 4.259, 30.581], "face": "(0001)", "cells_in_the_ending": 1, "outer_planes_before_relaxing": "Te, Bi at 1.8 Å", "on_the_relaxed_bare_face": "each element's outermost atom lies at a depth of 0.0 Å for Te, 1.8 Å for Bi and 3.6 Å for S", "note": "The lattice lengths are the unstrained crystal's, and the bare levels the strained film's.", "hse06_gap_eV": 0.14, "r2scan_rvv10_gap_without_spin_orbit_coupling_eV": 0.61, "spin_orbit_coupling_included": true, "bare_ionisation_energy_eV": 5.25, "bare_electron_affinity_eV": 5.11}, "fit": "1 cell of Bi₂Te₂S(0001) on 1 of Ge₄As₂Te₇(0001), with [11-20] along [1-210], in 14.9 Å² and 28 atoms; the film is strained by −2.7% and −2.7% in the plane and +3.1% along its normal", "values": {"valence_offset_eV": null, "conduction_offset_eV": null, "work_of_separation_J_per_m2": 0.32, "shortest_distance_across_A": 3.93, "interface_dipole_eV": null, "alignment": null}, "standard_errors": {"valence_offset_eV": null, "conduction_offset_eV": null, "interface_dipole_eV": null}, "definitions": {"valence_offset_eV": "The film's valence edge less the substrate's.", "conduction_offset_eV": "The film's conduction edge less the substrate's.", "work_of_separation_J_per_m2": "The energy to part the interface into two relaxed slabs, with the film still strained.", "shortest_distance_across_A": "The shortest distance between an atom of the substrate and one of the film.", "interface_dipole_eV": "How far joining raises the film's levels against the substrate's, from where a common vacuum level puts them.", "standard_errors": "Rough allowances for tied endings, a field in a slab, charge in r²SCAN's bands or a semimetal's gap on the k-mesh. They aren't statistical, and leave out the method's own error."}, "search": ["the learned potential PET-MAD, with D3's dispersion, relaxed 32 placings, and has a work of separation of 0.33 J/m² for this one", "Ge₄As₂Te₇ ends, before relaxing and in one cell of its face, in Te, As at 1.5 Å", "Bi₂Te₂S ends, before relaxing and in one cell of its face, in Te, Bi at 1.8 Å"], "other_endings": [], "bonding": "shortest distance across 3.93 Å (Te–Te, the film's atom first); contacts within 1.17 times their covalent radii and 0.7 Å of both atoms' shortest: none", "structure": {"cell_A": [[4.142, 0.0, 0.0], [-2.071, 3.587, 0.0], [0.0, 0.0, 67.2]], "symbols": "Te As Te Ge Te Ge Te Ge Te Ge Te As Te Te Bi S Bi Te Te Bi S Bi Te Te Bi S Bi Te", "substrate_atoms": 13, "positions_from_the_learned_potential_A": [[0.0, 0.0, 7.61], [0.0, 2.39, 9.14], [2.08, 1.2, 10.98], [0.0, 0.0, 12.64], [0.0, 2.39, 14.44], [2.07, 1.2, 16.15], [0.0, 0.0, 17.91], [0.0, 2.39, 19.67], [2.07, 1.2, 21.39], [2.07, 3.59, 23.18], [-0.0, 2.4, 24.85], [2.06, 1.2, 26.7], [-0.01, 0.02, 28.22], [0.0, 0.04, 59.59], [2.07, 1.24, 57.76], [-0.01, 2.43, 55.98], [-0.01, 0.03, 54.2], [2.06, 1.23, 52.37], [-0.01, 2.43, 49.09], [-0.01, 0.03, 47.26], [2.06, 1.23, 45.47], [-0.01, 2.43, 43.69], [-0.01, 0.03, 41.86], [2.06, 1.23, 38.58], [-0.01, 2.43, 36.75], [-0.01, 0.04, 34.97], [2.06, 1.23, 33.19], [-0.01, 2.43, 31.36]], "relaxed_positions_A": [[0.0, 0.0, 7.61], [0.0, 2.39, 9.14], [2.08, 1.2, 10.98], [0.0, 0.0, 12.64], [0.0, 2.39, 14.44], [2.07, 1.2, 16.15], [0.0, 0.0, 17.91], [0.0, 2.39, 19.67], [2.07, 1.2, 21.39], [2.07, 3.59, 23.18], [-0.0, 2.4, 24.85], [2.06, 1.2, 26.7], [-0.01, 0.02, 28.22], [0.0, 0.04, 59.59], [2.07, 1.24, 57.76], [-0.01, 2.43, 55.98], [-0.01, 0.03, 54.2], [2.06, 1.23, 52.37], [-0.01, 2.43, 49.09], [-0.01, 0.03, 47.26], [2.06, 1.23, 45.47], [-0.01, 2.43, 43.69], [-0.01, 0.03, 41.86], [2.06, 1.23, 38.58], [-0.01, 2.43, 36.75], [-0.01, 0.04, 34.97], [2.06, 1.23, 33.19], [-0.01, 2.43, 31.36]], "largest_force_eV_per_A": 0.065}, "notes_on_the_results": {"warnings": ["Spin–orbit coupling may close or invert Ge₄As₂Te₇'s gap, so its edges may be out by a few tenths of an eV.", "Spin–orbit coupling may close or invert Bi₂Te₂S's gap, so its edges may be out by a few tenths of an eV.", "The comparison with measurements had no search of the whole zone, and took every spin–orbit shift from r²SCAN, so it doesn't test how the edges of Ge₄As₂Te₇ and Bi₂Te₂S are found here."], "why_null": "Values of valence_offset_eV, conduction_offset_eV, interface_dipole_eV and alignment that aren't known to be sound are left out."}, "run_times": ["structure search with the learned potential PET-MAD and D3 (28 atoms): 119 s on 16 vCPUs (Intel Xeon).", "r²SCAN+rVV10 potentials and edges of a bulk crystal in our DFT code, 2 runs (5 to 13 atoms): 8 to 14 s each on 16 vCPUs (AMD EPYC).", "HSE06 band edges of a bulk crystal in our DFT code, 2 runs (5 to 13 atoms): 16 to 43 s each on 16 vCPUs (AMD EPYC).", "r²SCAN+rVV10 relaxation of a slab in our DFT code, 3 runs (13 to 28 atoms): 15 to 88 s each on 16 vCPUs (AMD EPYC, Intel Xeon).", "r²SCAN+rVV10 single point of a slab in our DFT code, 3 runs (13 to 28 atoms): 10 to 50 s each on 16 vCPUs (AMD EPYC).", "HSE06 band edges of Ge₄As₂Te₇, at listed points and over the zone, in our DFT code (13 atoms): 103 s on 16 vCPUs (AMD EPYC).", "HSE06 band edges of Ge₄As₂Te₇ over the zone, without and with spin–orbit coupling, each started from r²SCAN, in our DFT code (13 atoms): 436 s on 16 vCPUs (Intel Xeon).", "HSE06 band edges of Bi₂Te₂S, at listed points and over the zone, in our DFT code (5 atoms): 21 s on 16 vCPUs (Intel Xeon).", "HSE06 band edges of Bi₂Te₂S over the zone, without and with spin–orbit coupling, each started from r²SCAN, in our DFT code (5 atoms): 418 s on 16 vCPUs (Intel Xeon)."]}